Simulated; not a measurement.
{"film": "amorphous In–Zn oxide (In:Zn = 2:1)", "defect": "one F in place of an O", "series": "F atoms in place of O in amorphous In–Zn oxide (In:Zn = 2:1), from site to site", "method": "Plane-wave PAW DFT in our DFT code, at the one k-point (¼, ¼, ¼) and at the film's own fixed lattice. r²SCAN found the structures, with the middle of a smooth cutoff at 330 eV in the searches and then at 540 eV. HSE06, DD-PBE0 and HISS are single points at those structures, at 510 eV. DD-PBE0 has 1/ε∞ = 0.246 of exact exchange, by the film's calculated ε∞, and HISS is a double range-separated hybrid. An even number of electrons was relaxed without spin, and then tested for a lower magnetic state in r²SCAN, but not in the hybrids. \"HSE06, relaxed\" is no single point, but has each structure converged again in HSE06. At each charge DFT relaxed starting structures about the site. Where a first round of those gave a form of the wanted sort, with an even number of electrons, a learned potential proposed more. The lowest form of that sort was taken, which needn't be the lowest in the cell. Where hops were searched, it then settled, step by step, into any lower minimum that it reaches with its charge kept, either over less than 0.2 eV or, if that minimum is no hop away, by a way no higher than its lowest hop. The film wasn't annealed about it. At +1 it's the ion F⁻ at the chosen O's site, or within 2.5 Å of it. At −1, r²SCAN searched for a form that traps two further electrons on metals, of which one lies within 4.2 Å of that site or of the ion. Where there is none, or the level (+1/−1) lies over the conduction edge, it's a shallow donor as far as this search shows, and any such trap is at most metastable. Its starts had the ion at or beside its site, so that form and level are for an ion that has had no time to diffuse away. Parting into a neutral vacancy and a distant ion is often lower, and is estimated apart, where both were calculated. That adds the vacancy's formation energy to that of the added ion that is its cell's lowest in r²SCAN, with no interaction or barrier. Charge 0 wasn't searched, since all three traps of one electron that we tested gave it to the band in a larger cell. A hop moves the defect by over 1.5 Å, or changes which anions are bonded to each other. It keeps its charge all the way, and in r²SCAN has a barrier back of at least 0.15 eV. Ways on which the charge leaves for a band weren't aimed at, and don't count. A move of under 2.5 Å counts only if the ion both loses a metal and gains one. Changing places with an O was hardly searched. A hop may only cross the void that it's in, and leaving that can take several times as much, so the lowest doesn't show how mobile it is. Its hops were aimed at places between the film's atoms. Most leave its own site vacant, though an O may move in. Those by way of a second vacancy, which may be far lower, weren't searched. A hop's barrier is r²SCAN's highest saddle over the start, with no zero-point energy or correction for images. Where it has several, those within 0.1 eV of that one were tested too, and some lower ones, as where its prefactor is large. Its rate adds the waiting time over any of them that lengthens the wait by a quarter or more in some method. An untested one may still be the slowest. A rate is along that one way, and counts no time in any minimum but the start. A hop's end may fall further. A single hop may be undone, so these aren't the activation energies of diffusion. Climbing-image nudged elastic bands (NEBs) ran towards the likeliest neighbouring minima. A saddle was sought at each hump, and any that converged was relaxed down both sides, until saddles, or NEBs with no hump, joined the two ends, or a few rounds had run. The lowest hops found are given, with each sort of end in turn. Rates are from harmonic transition-state theory with quantum modes and no thermal expansion, times Skodje and Truhlar's tunnelling factor for a parabolic barrier. A prefactor is one saddle's rate divided by exp(−barrier/kT), so it includes the zero-point energy, which the barrier leaves out. Every method's rate has r²SCAN's prefactor, in which any other mode within 15 cm⁻¹ of zero counts as 15. The modes are the whole cell's, at the lower cutoff. Structures and charges are r²SCAN's. A way that was still unjoined after a few rounds of NEBs was dropped, unless those put it under every joined hop, in which case more were run. In, Ga and Zn count as bonded to O, F or N within 2.65, 2.35 and 2.5 Å, and to Cl within 0.35 more. Two anions are bonded within 2.1 Å, or 2.3 with Cl. A metal's count of O leaves out an added O₂. Its bond to O is broken or made if it passes that length by 0.15 Å on both sides.", "film's_making": "The film is modelled by 8 cubic, periodic and stoichiometric cells of 168 atoms, with no surface and no hydrogen of their own. A learned potential cooled each from a melt, at 30 K/ps from 1,900 to 700 K, at no pressure. Most compositions were cooled more slowly, but those like this one then tend to crystallise. r²SCAN relaxed the cells to zero pressure, though a cube keeps a shear stress of about 1 GPa, and aged them: it put a vacancy (neutral, and +2) or a proton at each O, or a hydride beside each metal atom, relaxed, undid that and relaxed again, and kept any form that was over 0.04 eV lower with no O–O or metal–metal bond. A wider search can still find lower ones. A sputtered or ALD film isn't made so, and its structure may differ.", "known_errors": "At 14 sites of seven such defects in two compositions, r²SCAN's search was repeated with about twice the starts and paths. Two, of F and Cl in an O's place, found lower starts and hadn't ended. Of the others' 14 lowest barriers, eight stayed within 0.05 eV, and six fell, by 3 to 23%, so a lower hop is often missed. Converged again in cells four times as large, in r²SCAN at the lower cutoff, 13 barriers moved by 0.06 eV (root mean square; 4% of their mean), and one of them by about 20%. Another, which moves 26 atoms, didn't converge there. At the same structures, 94 r²SCAN barriers, none of them O₂'s, differed in VASP by 0.05 eV (root mean square; 4% of their mean), and the oxide ion's by 9%. Against the RPA at the same structures, 131 barriers of F, Cl, N₂ and the oxide ion differed by 8% in r²SCAN, 4% in HSE06, 5% in DD-PBE0 and 14% in HISS (root mean squares, over their mean of 1.3 eV). These defects' prefactors weren't tested, and nor was the harmonic approximation.", "lab_check": "We know of no measured barrier or rate that is surely this defect's, so these values are unchecked.", "cell": {"atoms": "In48 Zn24 O96", "side_Å": 13.01, "film's_density_g/cm³": 6.48}, "site": "cell 6, site 158 (In3), an O that was chosen at random, apart from its cell's others", "charges": [{"charge": "+1", "start": {"it_is": "a fluoride ion", "its_anions": [{"atom": "F", "its_metals_(and_how_many_O_each_has)": "In at 2.14 Å (4 O), In at 2.31 Å (5 O), In at 2.46 Å (5 O)", "Bader_charge_e": -0.81}]}, "search": "18 relaxations at neighbouring places, 24 NEBs and 24 saddles, some of which may be the same", "hops": [{"hop": "F moves to another place", "its_move_Å": 2.99, "its_metals": {"kept": "none", "lost": "In3", "gained": "InZn"}, "from_its_site_at_the_start_and_the_end_Å": [0.6, 2.5], "an_O_ends_within_1_Å_of_where_it_was": false, "saddles_on_the_way": 7, "film's_change": {"furthest_move": "F by 2.99 Å", "move_over_0.5_Å": "1 F, 11 O, 9 In and 4 Zn", "bonds_broken": "9 In–O and 5 Zn–O", "bonds_made": "6 In–O and 5 Zn–O"}, "saddle": {"its_unstable_mode_moves_most": "F", "its_anions": [{"atom": "F", "its_metals_(and_how_many_O_each_has)": "Zn at 2.19 Å (4 O), In at 2.29 Å (5 O), In at 2.30 Å (5 O)", "Bader_charge_e": -0.81}], "atoms_within_3.5_Å_of_the_moving_F_xyz": "F 0.00 0.00 0.00; Zn 0.08 -2.00 -0.90; In -0.23 1.66 1.56; In 1.69 1.03 -1.19; O 1.79 1.36 0.97; O 1.40 -0.91 -1.94; O -2.28 1.13 0.26; In 1.83 -0.75 1.81; O -0.61 -2.52 0.88; O 0.29 0.24 2.99; O -1.62 -1.70 -1.90; In -2.98 -0.48 -0.92; O 0.34 1.63 -2.91; Zn -1.00 0.19 -3.23", "imaginary_wavenumber_cm⁻¹": 75}, "end": {"it_is": "a fluoride ion", "its_anions": [{"atom": "F", "its_metals_(and_how_many_O_each_has)": "Zn at 1.93 Å (3 O), In at 2.13 Å (5 O)", "Bader_charge_e": -0.79}]}, "end_over_the_start_eV": {"r²SCAN": 0.71, "HSE06": 0.7, "DD-PBE0": 0.7, "HISS": 0.79, "HSE06, relaxed": 0.65}, "barrier_eV": {"r²SCAN": 1.16, "HSE06": 1.2, "DD-PBE0": 1.2, "HISS": 1.34, "HSE06, relaxed": 1.17}, "barrier's_range_across_methods": {"eV": 0.18, "percent_of_their_mean": 15}, "zero-point_change_eV": -0.02, "rates": {"100 °C": {"prefactor_THz": 830.0, "log10_of_the_rate_per_second": {"r²SCAN": -0.7, "HSE06": -1.3, "DD-PBE0": -1.3, "HISS": -3.2, "HSE06, relaxed": -0.9}, "range_in_decades": 2.5}, "250 °C": {"prefactor_THz": 870.0, "log10_of_the_rate_per_second": {"r²SCAN": 3.8, "HSE06": 3.4, "DD-PBE0": 3.4, "HISS": 2.0, "HSE06, relaxed": 3.6}, "range_in_decades": 1.8}, "400 °C": {"prefactor_THz": 890.0, "log10_of_the_rate_per_second": {"r²SCAN": 6.3, "HSE06": 6.0, "DD-PBE0": 6.0, "HISS": 4.9, "HSE06, relaxed": 6.2}, "range_in_decades": 1.4}}, "notes": ["Much of the cell rearranges on the way, so its barrier and prefactor may depend strongly on the cell's size."]}], "barriers_of_the_other_hops_that_were_found,_in_r²SCAN_at_the_lower_cutoff_eV": [1.36, 1.6, 2.48, 2.6, 3.26]}], "note_on_the_runs": "A run of rough relaxations has up to four, with the time of all and the steps of the longest.", "run_times": ["rough r²SCAN relaxations of a search, in our DFT code, 5 runs (168 atoms): 386 to 1,279 s each on 4 vCPUs (AMD EPYC, Intel Xeon).", "rough r²SCAN bands, with their saddles and descents, in our DFT code, 24 runs (168 atoms): 284 to 5,787 s each on 4 vCPUs (AMD EPYC, Intel Xeon).", "r²SCAN saddle search and single point, in our DFT code (168 atoms): 350 s on 8 vCPUs (Intel Xeon).", "single points in HSE06, DD-PBE0, HISS, with the search for lower states, in our DFT code, 2 runs (168 atoms): 39 to 102 s each on one H100.", "HSE06 saddle search and single point, in our DFT code (168 atoms): 46 s on one H100.", "r²SCAN relaxation and single point, in our DFT code (168 atoms): 645 s on 8 vCPUs (Intel Xeon).", "HSE06 relaxation and single point, in our DFT code (168 atoms): 32 s on one H100.", "the whole cell's rough r²SCAN force constants, by finite differences, in our DFT code, 2 runs (168 atoms): 211 to 220 s each on one H100."]}